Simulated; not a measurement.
{"formula": "Ga2GeSe4", "space_group": "Cccm", "property": "lattice thermal conductivity", "of": {"temperature_K": 300}, "method": {"name": "harmonic phonons by finite displacements in r²SCAN", "program": "Our DFT code for the forces and phonopy 4.13 for the interpolation, with our own scripts for the force constants and sums", "known_error": "In our tests of r²SCAN, 11 of 136 crystals with a measured structure had an imaginary mode, and in 7 crystals whose lowest mode was at 20i to 73i cm⁻¹, VASP's lay within 9 cm⁻¹ of it."}, "notes": ["The remaining notes are on the crystal's structure and ground state.", "The gap in r²SCAN is typically 20 to 30% too narrow, by our tests."], "caution": "Some of these results are doubtful; see the notes after them.", "values": {"conductivity_W_per_m_K": null}, "structure": {"cell": {"a": 6.282, "b": 10.39, "c": 10.378}, "sites": [["Ga", "8l", 0.002, 0.2659, 0], ["Ge", "4a", 0, 0, 0.25], ["Se", "8k", 0.25, 0.25, 0.1778], ["Se", "8l", 0.2253, 0.926, 0]], "relaxed_in": "r²SCAN", "starting_structure": "a guess, made by putting other elements into another crystal's structure, and relaxing or resizing it with learned potentials"}, "ground_state": {"method": "r²SCAN", "program": "our DFT code", "energy_above_hull_meV_per_atom": 128, "magnetic_order": "none"}, "notes_on_the_results": {"notes": ["No conductivity was calculated, since the Boltzmann equation needs every phonon to be real.", "There are imaginary modes at 6 of the 6 wavevectors that were calculated. The lowest calculated mode is 120i cm⁻¹ at Γ. It has 86% of its kinetic energy on Ge and 12% on Se, and moves the atoms mostly along b. Ge moves furthest. So the crystal would distort at 0 K, unless zero-point motion prevents it. Heat can make such a structure stable, which harmonic phonons can't show."]}, "run_times": {"this_property": ["Our DFT code, r²SCAN single point (14 atoms, 128 k-points): 20 s on 4 vCPUs (AMD EPYC).", "Our DFT code, r²SCAN single point, 57 runs: from 22 s (14 atoms, 128 k-points) to 2.1 min (28 atoms, 64 k-points) on 16 vCPUs, summing to 48 min.", "Our DFT code, r²SCAN DFPT permittivity and Born charges with their ground state (14 atoms, 48 k-points, further k-points of its own for the field's response): 2.5 min on 16 vCPUs (Intel Xeon).", "phonopy, phonon spectrum and thermal properties from given force constants (14 atoms): 3 s on 4 vCPUs (AMD EPYC).", "phonopy, phonon density of states from given force constants (14 atoms): 2 s on 4 vCPUs (AMD EPYC).", "Together these used 13 vCPU-hours."]}}